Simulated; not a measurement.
{"formula": "Y2Ru4Ge3P", "space_group": "P4mm", "property": "orbital make-up of the electronic states", "method": {"name": "r²SCAN, with Löwdin's projections of the states", "program": "our DFT code", "known_error": "In our tests on 61 crystals, our DFT code and VASP agreed within 0.05 eV on a centre and 1 point on a share nine times in ten, but another choice of orbitals often changes a share by 10 to 60% of itself, and typically moves a centre by 0.1 eV, or by 0.3 for an early metal's d and 0.7 for a metal's p."}, "notes": ["Our DFT code projects the states on free atoms' orbitals, made orthogonal by Löwdin's method, and our own script averages over energy, so counts and shares are approximate.", "A shell's centre is the mean energy of the middle 80% of its filled states, over all its element's atoms, and its marks are the means around their 10% and 90% points. Its count includes its share of the bonds, so a formally empty shell has one too.", "Energies are from the Fermi level, and states are counted down to −12 eV, or −17 for Y 4d, Ge 4s, Ge 4p and P 3p. A shell may have gaps between its marks, so its centre is a mean and needn't be a level. Weight in a distant band can pull a mark far out, and the centre too.", "Densities of states are of both spins, and are converged to about 5%, except beside narrow peaks and in dips. Those at the Fermi level are averaged over about 0.1 eV, so beside a steep edge they take in its tail.", "The rest of the states lies in shells that aren't named, such as most elements' outer s, or in no orbital, as between the atoms. Most metals' empty p shells aren't projected on, so their neighbours' counts and shares take in part of that weight.", "The d shell of Y is wide enough to take in part of the neighbours' states, so its weight in the filled states and at the Fermi level can be too high."], "structure": {"cell": {"a": 4.175, "c": 9.799}, "sites": [["Y", "1a", 0, 0, 0], ["Y", "1b", 0.5, 0.5, 0.493], ["Ru", "2c", 0.5, 0, 0.2439], ["Ru", "2c", 0.5, 0, 0.7582], ["Ge", "1a", 0, 0, 0.3679], ["Ge", "1a", 0, 0, 0.6284], ["Ge", "1b", 0.5, 0.5, 0.1194], ["P", "1b", 0.5, 0.5, 0.8619]], "relaxed_in": "r²SCAN", "starting_structure": "a guess, made by putting other elements into another crystal's structure, and relaxing or resizing it with learned potentials"}, "values": {"filled_shells": {"Y 4d": {"electrons_per_atom": 1.9, "centre_eV": -2.74, "lower_mark_eV": -7.9, "upper_mark_eV": -0.4}, "Ru 4d": {"electrons_per_atom": 7.5, "centre_eV": -2.49, "lower_mark_eV": -5.1, "upper_mark_eV": -0.7}, "Ge 4s": {"electrons_per_atom": 1.3, "centre_eV": -9.44, "lower_mark_eV": -11.0, "upper_mark_eV": -5.3}, "Ge 4p": {"electrons_per_atom": 2.8, "centre_eV": -3.72, "lower_mark_eV": -6.2, "upper_mark_eV": -1.5}, "P 3p": {"electrons_per_atom": 3.4, "centre_eV": -4.98, "lower_mark_eV": -6.8, "upper_mark_eV": -2.1}}, "states_at_the_fermi_level_per_eV_per_atom": 0.43, "mean_states_per_eV_per_atom_in_ranges_from_the_fermi_level": {"−1.5 to 0 eV": 0.77, "−0.3 to 0 eV": 0.48, "0 to 0.3 eV": 0.36, "0 to 1.5 eV": 0.42}, "shares_at_the_fermi_level_percent": {"Ru 4d": 51, "Y 4d": 25, "Ge 4p": 10, "P 3p": 3, "Ge 4s": 2, "the rest": 9}, "states_at_the_fermi_level_per_eV_per_atom_of_its_element": {"Y 4d": 0.54, "Ru 4d": 0.56, "Ge 4s": 0.027, "Ge 4p": 0.15, "P 3p": 0.12}}, "ground_state": {"method": "r²SCAN", "program": "our DFT code", "energy_above_hull_meV_per_atom": 1, "magnetic_order": "none"}, "notes_on_the_results": {"notes": ["Within 1.5 eV of the Fermi level the density of states, per eV and atom and averaged over about 0.1 eV, is highest (1.15) at −1.20 eV. It stays above half of that from −2.63 to −0.33 eV, which reaches beyond those 1.5 eV. Within 1.5 eV of the Fermi level it is lowest (0.27) at +0.65 eV."]}, "run_times": {"this_property": ["Our DFT code, r²SCAN single point with density of states (10 atoms, 324 k-points, 1,792-point k-mesh for the density of states): 34 s on 16 vCPUs (AMD EPYC)."]}}